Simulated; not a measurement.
{"series": "Diffusion of N as an interstitial along interfaces of WSi2 (C11b)", "what_changes": "the liner or cap", "about": "These values are gathered from the members' own records, and the series may have further members that aren't given here. A pair of members is compared in the methods that have both. The methods disagree on it if two put it in opposite orders, each by more than any stated margin, and it's otherwise too close to tell if one is within that margin. Signs are counted likewise. A percentage is null where the mean size is within the margin. Agreement between methods doesn't show that they're right.", "quantities": [{"quantity": "migration barrier in the easiest direction, in eV", "methods_and_checks": ["r²SCAN forms and saddles in the DFT code, from a learned potential's search, with the other methods as single points on those structures, scaled to their own lattices. They're at 0 K, with one defect in a small periodic cell. Each migration barrier counts from the lowest state in its own cell, so an interface that binds the mover can have a higher one than the crystal and still carry more. A migration barrier leaves out the cost of forming the defect. Antisites weren't sought beside a guest, while one of the host's own defects stands for any small group that was found with that atom less or more. Guests weren't tried inside the liner or cap. This sort missed its lab check, of activation energies along wires' interfaces. Differences between liners or caps were off by 0.39 eV, or 128% of their measured size. Real liners and caps are often amorphous, and ours are crystals."], "members": [{"member": "coincidence interface of tetragonal WSi2(110) with N-terminated TiN(111)", "note": "For N as an interstitial, at the interface: its lowest form also has Si of the clean cell over 0.7 Å from any site, as when the guest pushes an atom aside or takes its place, or the other material flexes.", "r²SCAN": 1.82, "PBEsol": 1.69, "RPBE": 1.62}, {"member": "coincidence interface of tetragonal WSi2(110) with Si-terminated 3C-SiC(111)", "r²SCAN": 1.97, "PBEsol": 1.68, "RPBE": 1.77}, {"member": "coincidence interface of tetragonal WSi2(110) with Ta-terminated WC-type TaN(0001)", "r²SCAN": 2.42, "PBEsol": 2.27, "RPBE": 2.26}, {"member": "coincidence interface of tetragonal WSi2(110) with Ti-terminated TiN(111)", "r²SCAN": 2.09, "PBEsol": 2.05, "RPBE": 1.88}], "agreement": {"margin": 0.05, "all methods": {"on_each_member's_sign": {"agree": 4, "disagree": 0}, "on_each_pair's_order": {"agree": 5, "disagree": 0, "too_close_to_tell": 1}}, "PBEsol against r²SCAN": {"on_each_member's_sign": {"agree": 4, "disagree": 0}, "on_each_pair's_order": {"agree": 5, "disagree": 0, "too_close_to_tell": 1}, "mean_difference": -0.153, "mean_absolute_difference_as_percent_of_the_mean_size": 7.3, "mean_absolute_difference_in_changes_between_members_as_percent_of_their_mean_size": 40.1}, "RPBE against r²SCAN": {"on_each_member's_sign": {"agree": 4, "disagree": 0}, "on_each_pair's_order": {"agree": 6, "disagree": 0}, "mean_difference": -0.193, "mean_absolute_difference_as_percent_of_the_mean_size": 9.3, "mean_absolute_difference_in_changes_between_members_as_percent_of_their_mean_size": 7.8}}}, {"quantity": "segregation energy of the lowest state, in eV (negative where it's bound)", "methods_and_checks": ["r²SCAN forms and saddles in the DFT code, from a learned potential's search, with the other methods as single points on those structures, scaled to their own lattices. They're at 0 K, with one defect in a small periodic cell. Each migration barrier counts from the lowest state in its own cell, so an interface that binds the mover can have a higher one than the crystal and still carry more. A migration barrier leaves out the cost of forming the defect. Antisites weren't sought beside a guest, while one of the host's own defects stands for any small group that was found with that atom less or more. Guests weren't tried inside the liner or cap. This sort missed its lab check, of activation energies along wires' interfaces. Differences between liners or caps were off by 0.39 eV, or 128% of their measured size. Real liners and caps are often amorphous, and ours are crystals. The perfect crystal's energy, from which a segregation energy counts, is corrected to a cell of 432 sites, by a method's own change there, or else by that of r²SCAN (or RPBE, for RPBE+D4). In MoSi2 and WSi2 a defect's energy can converge slowly with the cell's size. So a weak binding's sign may differ at a lower coverage. "], "members": [{"member": "coincidence interface of tetragonal WSi2(110) with N-terminated TiN(111)", "note": "For N as an interstitial, at the interface: its lowest form also has Si of the clean cell over 0.7 Å from any site, as when the guest pushes an atom aside or takes its place, or the other material flexes.", "r²SCAN": -3.77, "PBEsol": -3.33, "RPBE": -3.29}, {"member": "coincidence interface of tetragonal WSi2(110) with Si-terminated 3C-SiC(111)", "r²SCAN": -4.16, "PBEsol": -3.55, "RPBE": -3.57}, {"member": "coincidence interface of tetragonal WSi2(110) with Ta-terminated WC-type TaN(0001)", "r²SCAN": -4.47, "PBEsol": -4.14, "RPBE": -3.96}, {"member": "coincidence interface of tetragonal WSi2(110) with Ti-terminated TiN(111)", "r²SCAN": -3.89, "PBEsol": -3.56, "RPBE": -3.39}], "agreement": {"margin": 0.05, "all methods": {"on_each_member's_sign": {"agree": 4, "disagree": 0}, "on_each_pair's_order": {"agree": 5, "disagree": 0, "too_close_to_tell": 1}}, "PBEsol against r²SCAN": {"on_each_member's_sign": {"agree": 4, "disagree": 0}, "on_each_pair's_order": {"agree": 5, "disagree": 0, "too_close_to_tell": 1}, "mean_difference": 0.428, "mean_absolute_difference_as_percent_of_the_mean_size": 10.5, "mean_absolute_difference_in_changes_between_members_as_percent_of_their_mean_size": 40.1}, "RPBE against r²SCAN": {"on_each_member's_sign": {"agree": 4, "disagree": 0}, "on_each_pair's_order": {"agree": 6, "disagree": 0}, "mean_difference": 0.52, "mean_absolute_difference_as_percent_of_the_mean_size": 12.8, "mean_absolute_difference_in_changes_between_members_as_percent_of_their_mean_size": 14.3}}}, {"quantity": "migration barrier in the easiest direction less the perfect crystal's, in eV", "methods_and_checks": ["r²SCAN forms and saddles in the DFT code, from a learned potential's search, with the other methods as single points on those structures, scaled to their own lattices. They're at 0 K, with one defect in a small periodic cell. Each migration barrier counts from the lowest state in its own cell, so an interface that binds the mover can have a higher one than the crystal and still carry more. A migration barrier leaves out the cost of forming the defect. Antisites weren't sought beside a guest, while one of the host's own defects stands for any small group that was found with that atom less or more. Guests weren't tried inside the liner or cap. This sort missed its lab check, of activation energies along wires' interfaces. Differences between liners or caps were off by 0.39 eV, or 128% of their measured size. Real liners and caps are often amorphous, and ours are crystals."], "members": [{"member": "coincidence interface of tetragonal WSi2(110) with N-terminated TiN(111)", "note": "For N as an interstitial, at the interface: its lowest form also has Si of the clean cell over 0.7 Å from any site, as when the guest pushes an atom aside or takes its place, or the other material flexes.", "r²SCAN": 0.93, "PBEsol": 0.84, "RPBE": 0.81}, {"member": "coincidence interface of tetragonal WSi2(110) with Si-terminated 3C-SiC(111)", "r²SCAN": 1.08, "PBEsol": 0.82, "RPBE": 0.96}, {"member": "coincidence interface of tetragonal WSi2(110) with Ta-terminated WC-type TaN(0001)", "r²SCAN": 1.54, "PBEsol": 1.41, "RPBE": 1.44}, {"member": "coincidence interface of tetragonal WSi2(110) with Ti-terminated TiN(111)", "r²SCAN": 1.2, "PBEsol": 1.2, "RPBE": 1.07}], "agreement": {"margin": 0.05, "all methods": {"on_each_member's_sign": {"agree": 4, "disagree": 0}, "on_each_pair's_order": {"agree": 5, "disagree": 0, "too_close_to_tell": 1}}, "PBEsol against r²SCAN": {"on_each_member's_sign": {"agree": 4, "disagree": 0}, "on_each_pair's_order": {"agree": 5, "disagree": 0, "too_close_to_tell": 1}, "mean_difference": -0.12, "mean_absolute_difference_as_percent_of_the_mean_size": 10.1, "mean_absolute_difference_in_changes_between_members_as_percent_of_their_mean_size": 42.1}, "RPBE against r²SCAN": {"on_each_member's_sign": {"agree": 4, "disagree": 0}, "on_each_pair's_order": {"agree": 6, "disagree": 0}, "mean_difference": -0.118, "mean_absolute_difference_as_percent_of_the_mean_size": 9.9, "mean_absolute_difference_in_changes_between_members_as_percent_of_their_mean_size": 4.6}}}, {"quantity": "activation energy of that mover's dilute flux in the easiest direction less the perfect crystal's, in eV (with the segregation energy counted)", "methods_and_checks": ["r²SCAN forms and saddles in the DFT code, from a learned potential's search, with the other methods as single points on those structures, scaled to their own lattices. They're at 0 K, with one defect in a small periodic cell. Each migration barrier counts from the lowest state in its own cell, so an interface that binds the mover can have a higher one than the crystal and still carry more. A migration barrier leaves out the cost of forming the defect. Antisites weren't sought beside a guest, while one of the host's own defects stands for any small group that was found with that atom less or more. Guests weren't tried inside the liner or cap. This sort missed its lab check, of activation energies along wires' interfaces. Differences between liners or caps were off by 0.39 eV, or 128% of their measured size. Real liners and caps are often amorphous, and ours are crystals. The perfect crystal's energy, from which a segregation energy counts, is corrected to a cell of 432 sites, by a method's own change there, or else by that of r²SCAN (or RPBE, for RPBE+D4). In MoSi2 and WSi2 a defect's energy can converge slowly with the cell's size. So a weak binding's sign may differ at a lower coverage. "], "members": [{"member": "coincidence interface of tetragonal WSi2(110) with N-terminated TiN(111)", "note": "For N as an interstitial, at the interface: its lowest form also has Si of the clean cell over 0.7 Å from any site, as when the guest pushes an atom aside or takes its place, or the other material flexes.", "r²SCAN": -2.84, "PBEsol": -2.5, "RPBE": -2.49}, {"member": "coincidence interface of tetragonal WSi2(110) with Si-terminated 3C-SiC(111)", "r²SCAN": -3.08, "PBEsol": -2.73, "RPBE": -2.61}, {"member": "coincidence interface of tetragonal WSi2(110) with Ta-terminated WC-type TaN(0001)", "r²SCAN": -2.93, "PBEsol": -2.73, "RPBE": -2.51}, {"member": "coincidence interface of tetragonal WSi2(110) with Ti-terminated TiN(111)", "r²SCAN": -2.68, "PBEsol": -2.36, "RPBE": -2.33}], "agreement": {"margin": 0.05, "all methods": {"on_each_member's_sign": {"agree": 4, "disagree": 0}, "on_each_pair's_order": {"agree": 4, "disagree": 0, "too_close_to_tell": 2}}, "PBEsol against r²SCAN": {"on_each_member's_sign": {"agree": 4, "disagree": 0}, "on_each_pair's_order": {"agree": 5, "disagree": 0, "too_close_to_tell": 1}, "mean_difference": 0.303, "mean_absolute_difference_as_percent_of_the_mean_size": 10.5, "mean_absolute_difference_in_changes_between_members_as_percent_of_their_mean_size": 36.4}, "RPBE against r²SCAN": {"on_each_member's_sign": {"agree": 4, "disagree": 0}, "on_each_pair's_order": {"agree": 5, "disagree": 0, "too_close_to_tell": 1}, "mean_difference": 0.398, "mean_absolute_difference_as_percent_of_the_mean_size": 13.8, "mean_absolute_difference_in_changes_between_members_as_percent_of_their_mean_size": 33.3}}}]}